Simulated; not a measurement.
{"material": "I-42d CdGeAs₂(101) on Fm-3m SnF₃(100)", "family": "junctions of semiconductors and insulators", "design": {"substrate": "SnF3", "film": "CdGeAs2", "fit": 1}, "method": "One abrupt interface between two stoichiometric slabs in vacuum, at 0 K, with the film strained to the substrate. Indices are on the axes of each space group's standard setting. Each crystal was relaxed beforehand in r²SCAN+rVV10 in VASP. The learned potential PET-MAD ranked its faces and endings, and with D3 chose the arrangement, and but for magnetic metals and some other magnets set the film's thinning and inner displacements and each slab's far face, which DFT holds as they are. r²SCAN+rVV10 in our DFT code (PAW, 480 eV, dipole correction) relaxed up to 6 Å on each side of the interface, and the same atoms of each slab alone, for up to three pairs of endings. The values are those of the pair with the highest work of separation less the cost of its two cuts, which is the potential's less what the bare slabs gain in DFT. Band edges are those of the unstrained bulk crystals in HSE06, plus any spin–orbit shift from r²SCAN in VASP, lined up by the atoms' potentials in each slab's middle, and followed to the interface along any field there.", "check_against_measurements": {"summary": "The valence offsets were compared with published measurements on 103 pairs, whatever face was measured, and the conduction offsets on 40, many of them derived from measured gaps. They were 0.91 and 0.93 eV off (root mean square). Half of the valence offsets were within 0.38 eV, but 19 missed by over 1 eV, and the worst by 3.9 eV. Sorted afterwards, those with a face that is said to be made neutral by a partly filled plane, or with a warning of a field, did no better than predicting no change, and those with a gap of over 6 eV were about 1.2 eV off. The work and the dipole are unchecked. About a fifth of the library was added after this comparison: most of its magnets, ordered alloys and semimetals, every crystal of over 24 atoms, and those with Pr, Nd or a noble gas.", "properties": {"valence offset": {"bar": "missed, with a mean error in a change of 0.92 eV, against a bar of 0.35 and 1.76 for predicting no change", "least_change_taken_as_resolved": "0.95 eV"}, "conduction offset": {"bar": "missed, with a mean error in a change of 0.70 eV, against a bar of 0.35 and 1.42 for predicting no change", "least_change_taken_as_resolved": "0.95 eV"}}}, "known_limit": "Our DFT code often warns that a k-mesh, which is shifted off Γ, lacks the crystal's symmetry. For 107 bulk crystals with that warning, the HSE06 gaps were within 0.1 eV of VASP's. Its effect on the slabs is untested.", "warnings": ["Nothing tests how far the two crystals would react in time, or whether this interface could be grown. Other faces, endings or oxygen contents can give very different values."], "caution": "Some of these results are doubtful; see the notes after them.", "substrate": {"formula": "SnF3", "space_group": "Fm-3m", "lattice_lengths_A": [8.683, 8.683, 8.683], "face": "(100)", "cells_in_the_ending": 1, "outer_planes_before_relaxing": "F, Sn₂F₄ at 2.0 Å", "on_the_relaxed_bare_face": "each element's outermost atom lies at a depth of 0.0 Å for F and 1.7 Å for Sn", "hse06_gap_eV": 3.97, "r2scan_rvv10_gap_without_spin_orbit_coupling_eV": 3.2, "spin_orbit_coupling_included": true, "bare_ionisation_energy_eV": 8.16, "bare_electron_affinity_eV": 4.19}, "film": {"formula": "CdGeAs2", "space_group": "I-42d", "lattice_lengths_A": [5.96, 5.96, 11.266], "face": "(101)", "cells_in_the_ending": 2, "outer_planes_before_relaxing": "Cd, As at 0.7 Å, Cd at 1.3 Å, As₂ at 2.1 Å", "on_the_relaxed_bare_face": "each element's outermost atom lies at a depth of 0.0 Å for As, 0.5 Å for Cd and 2.1 Å for Ge", "note": "The lattice lengths are the unstrained crystal's, and the bare levels the strained film's.", "hse06_gap_eV": 0.45, "r2scan_rvv10_gap_without_spin_orbit_coupling_eV": 0.15, "spin_orbit_coupling_included": true, "bare_ionisation_energy_eV": 4.88, "bare_electron_affinity_eV": 4.43}, "fit": "2 cells of CdGeAs₂(101) on 2 of SnF₃(100), with [010] along [011], in 75.4 Å² and 160 atoms; the film is strained by +3.0% and −3.7% in the plane and −0.1% along its normal", "values": {"valence_offset_eV": 2.69, "conduction_offset_eV": -0.83, "work_of_separation_J_per_m2": 0.34, "shortest_distance_across_A": 2.44, "interface_dipole_eV": -0.59, "alignment": "straddling (type I), with the lower conduction edge in CdGeAs₂ and the higher valence edge in CdGeAs₂"}, "standard_errors": {}, "definitions": {"valence_offset_eV": "The film's valence edge less the substrate's.", "conduction_offset_eV": "The film's conduction edge less the substrate's.", "work_of_separation_J_per_m2": "The energy to part the interface into two relaxed slabs, with the film still strained.", "shortest_distance_across_A": "The shortest distance between an atom of the substrate and one of the film.", "interface_dipole_eV": "How far joining raises the film's levels against the substrate's, from where a common vacuum level puts them."}, "search": ["the learned potential PET-MAD, with D3's dispersion, relaxed 32 placings, and has a work of separation of 0.37 J/m² for this one", "SnF₃ ends, before relaxing and in one cell of its face, in F, Sn₂F₄ at 2.0 Å", "CdGeAs₂(101) is made neutral by a partly filled outer plane, and ends, before relaxing and in 2 cells of its face, in Cd, As at 0.7 Å, Cd at 1.3 Å, As₂ at 2.1 Å"], "other_endings": [], "bonding": "shortest distance across 2.44 Å (Cd–F, the film's atom first); contacts within 1.17 times their covalent radii and 0.7 Å of both atoms' shortest: As–Sn 1.3 per nm² at 2.82 Å", "structure": {"cell_A": [[6.14, 0.0, 0.0], [0.0, 12.279, 0.0], [0.0, 0.0, 61.44]], "symbols": "F Sn Sn F F F F F F Sn Sn F F F F F F Sn Sn F F F F F F Sn Sn F F F F F F Sn Sn F F F F F F Sn Sn F F F F F F Sn Sn F F F F F F Sn Sn F F F F F F Sn Sn F F F F F F Sn Sn F F F F F Cd As Cd As As Ge Ge As As Ge Ge As As Cd Cd As As Cd Cd As As Ge Ge As As Ge Ge As As Cd Cd As As Cd Cd As As Ge Ge As As Ge Ge As As Cd Cd As As Cd Cd As As Ge Ge As As Ge Ge As As Cd Cd As As Cd Cd As As Ge Ge As As Ge Ge As As Cd As Cd", "substrate_atoms": 80, "positions_from_the_learned_potential_A": [[6.09, 6.34, 6.65], [6.13, 11.93, 8.48], [3.08, 2.63, 8.33], [4.72, 1.02, 8.98], [1.42, 4.4, 8.27], [4.71, 4.39, 8.31], [1.4, 1.03, 8.94], [0.01, 11.43, 10.4], [3.07, 3.05, 10.48], [3.07, 3.07, 12.5], [6.14, 0.0, 12.5], [1.67, 4.47, 12.5], [4.47, 1.67, 12.5], [1.67, 1.67, 12.5], [4.47, 4.47, 12.5], [3.07, 3.07, 14.49], [6.14, 0.0, 14.86], [0.0, 0.0, 16.85], [3.07, 3.07, 16.85], [4.74, 1.4, 16.85], [1.4, 4.74, 16.85], [4.74, 4.74, 16.85], [1.4, 1.4, 16.85], [0.0, 0.0, 18.83], [3.07, 3.07, 19.2], [3.07, 3.07, 21.19], [0.0, 0.0, 21.19], [1.67, 4.47, 21.19], [4.47, 1.67, 21.19], [1.67, 1.67, 21.19], [4.47, 4.47, 21.19], [3.02, 3.03, 23.24], [0.41, 11.72, 23.48], [0.14, 12.22, 25.36], [3.27, 2.96, 25.39], [4.92, 1.33, 24.83], [1.44, 4.54, 25.47], [4.86, 4.55, 24.67], [1.59, 1.31, 25.14], [6.09, 0.41, 27.24], [6.09, 0.2, 6.65], [6.13, 5.79, 8.48], [3.08, 8.77, 8.33], [4.72, 7.16, 8.98], [1.42, 10.54, 8.27], [4.71, 10.53, 8.31], [1.4, 7.17, 8.94], [0.01, 5.29, 10.4], [3.07, 9.19, 10.48], [3.07, 9.21, 12.5], [6.14, 6.14, 12.5], [1.67, 10.61, 12.5], [4.47, 7.81, 12.5], [1.67, 7.81, 12.5], [4.47, 10.61, 12.5], [3.07, 9.21, 14.49], [6.14, 6.14, 14.86], [0.0, 6.14, 16.85], [3.07, 9.21, 16.85], [4.74, 7.54, 16.85], [1.4, 10.88, 16.85], [4.74, 10.88, 16.85], [1.4, 7.54, 16.85], [0.0, 6.14, 18.83], [3.07, 9.21, 19.2], [3.07, 9.21, 21.19], [0.0, 6.14, 21.19], [1.67, 10.61, 21.19], [4.47, 7.81, 21.19], [1.67, 7.81, 21.19], [4.47, 10.61, 21.19], [3.1, 9.25, 23.15], [0.64, 6.37, 23.55], [0.01, 5.92, 25.35], [3.15, 9.14, 25.61], [4.73, 7.33, 25.19], [1.47, 10.85, 25.91], [4.8, 10.86, 25.44], [1.16, 7.32, 26.2], [5.51, 5.59, 27.18], [2.88, 6.23, 54.28], [0.93, 4.74, 54.79], [2.5, 3.04, 53.49], [1.21, 0.77, 53.26], [4.73, 7.45, 53.06], [2.64, 11.51, 52.12], [6.07, 5.41, 52.68], [4.64, 3.5, 52.0], [1.56, 9.42, 52.26], [5.97, 1.57, 51.39], [3.01, 7.71, 51.3], [4.56, 11.95, 50.79], [1.45, 5.88, 50.79], [0.01, 9.91, 50.11], [2.96, 3.89, 49.99], [1.2, 2.01, 49.38], [4.32, 8.17, 49.32], [2.99, 0.14, 48.71], [6.06, 6.28, 48.71], [1.41, 10.47, 47.89], [4.48, 4.34, 47.89], [2.95, 8.67, 47.39], [6.02, 2.53, 47.39], [4.66, 0.64, 46.73], [1.59, 6.78, 46.73], [6.02, 11.04, 46.07], [2.95, 4.9, 46.07], [4.48, 9.23, 45.57], [1.41, 3.09, 45.57], [6.05, 7.28, 44.75], [2.99, 1.14, 44.75], [1.21, 11.58, 44.1], [4.28, 5.44, 44.1], [2.99, 9.73, 43.45], [6.06, 3.59, 43.45], [1.41, 7.79, 42.63], [4.48, 1.65, 42.63], [2.95, 5.98, 42.13], [6.02, 12.12, 42.13], [4.66, 10.24, 41.47], [1.59, 4.1, 41.47], [6.02, 8.35, 40.81], [2.95, 2.21, 40.81], [4.48, 6.54, 40.3], [1.41, 0.4, 40.3], [6.05, 4.59, 39.48], [2.99, 10.73, 39.48], [1.21, 8.89, 38.84], [4.28, 2.75, 38.84], [2.99, 7.05, 38.19], [6.06, 0.91, 38.19], [1.41, 5.1, 37.37], [4.48, 11.24, 37.37], [2.95, 3.3, 36.86], [6.02, 9.44, 36.86], [4.66, 7.55, 36.2], [1.59, 1.41, 36.2], [6.02, 5.67, 35.54], [2.95, 11.81, 35.54], [4.48, 3.85, 35.04], [1.41, 9.99, 35.04], [6.05, 1.91, 34.22], [2.99, 8.05, 34.22], [1.25, 6.16, 33.63], [4.28, 0.03, 33.55], [3.06, 4.4, 32.82], [6.07, 10.46, 32.89], [1.48, 2.36, 32.14], [4.53, 8.46, 32.16], [2.92, 0.46, 31.55], [6.08, 6.63, 31.65], [4.64, 4.91, 30.7], [1.58, 10.83, 30.85], [5.69, 2.82, 30.84], [2.99, 8.86, 30.29], [4.25, 1.3, 29.69], [1.72, 6.8, 29.97], [5.66, 11.41, 29.26], [4.22, 9.44, 28.27], [6.01, 7.62, 28.4]], "relaxed_positions_A": [[6.09, 6.34, 6.65], [6.13, 11.93, 8.48], [3.08, 2.63, 8.33], [4.72, 1.02, 8.98], [1.42, 4.4, 8.27], [4.71, 4.39, 8.31], [1.4, 1.03, 8.94], [0.01, 11.43, 10.4], [3.07, 3.05, 10.48], [3.07, 3.07, 12.5], [6.14, 0.0, 12.5], [1.67, 4.47, 12.5], [4.47, 1.67, 12.5], [1.67, 1.67, 12.5], [4.47, 4.47, 12.5], [3.07, 3.07, 14.49], [6.14, 0.0, 14.86], [0.0, 0.0, 16.85], [3.07, 3.07, 16.85], [4.74, 1.4, 16.85], [1.4, 4.74, 16.85], [4.74, 4.74, 16.85], [1.4, 1.4, 16.85], [0.0, 0.0, 18.83], [3.07, 3.07, 19.2], [3.07, 3.07, 21.19], [0.0, 0.0, 21.19], [1.67, 4.47, 21.19], [4.47, 1.67, 21.19], [1.67, 1.67, 21.19], [4.47, 4.47, 21.19], [3.02, 3.03, 23.22], [0.34, 11.81, 23.43], [0.1, 12.25, 25.33], [3.2, 2.96, 25.37], [4.84, 1.31, 24.85], [1.42, 4.54, 25.36], [4.82, 4.54, 24.68], [1.51, 1.39, 25.08], [6.07, 0.4, 27.21], [6.09, 0.2, 6.65], [6.13, 5.79, 8.48], [3.08, 8.77, 8.33], [4.72, 7.16, 8.98], [1.42, 10.54, 8.27], [4.71, 10.53, 8.31], [1.4, 7.17, 8.94], [0.01, 5.29, 10.4], [3.07, 9.19, 10.48], [3.07, 9.21, 12.5], [6.14, 6.14, 12.5], [1.67, 10.61, 12.5], [4.47, 7.81, 12.5], [1.67, 7.81, 12.5], [4.47, 10.61, 12.5], [3.07, 9.21, 14.49], [6.14, 6.14, 14.86], [0.0, 6.14, 16.85], [3.07, 9.21, 16.85], [4.74, 7.54, 16.85], [1.4, 10.88, 16.85], [4.74, 10.88, 16.85], [1.4, 7.54, 16.85], [0.0, 6.14, 18.83], [3.07, 9.21, 19.2], [3.07, 9.21, 21.19], [0.0, 6.14, 21.19], [1.67, 10.61, 21.19], [4.47, 7.81, 21.19], [1.67, 7.81, 21.19], [4.47, 10.61, 21.19], [3.11, 9.25, 23.14], [0.51, 6.33, 23.5], [-0.04, 5.92, 25.34], [3.17, 9.16, 25.62], [4.7, 7.32, 25.2], [1.49, 10.93, 25.8], [4.82, 10.83, 25.39], [1.14, 7.31, 26.14], [5.53, 5.56, 27.18], [2.88, 6.2, 54.25], [0.93, 4.72, 54.76], [2.5, 3.02, 53.46], [1.21, 0.74, 53.23], [4.73, 7.43, 53.03], [2.64, 11.49, 52.09], [6.07, 5.39, 52.65], [4.65, 3.48, 51.97], [1.56, 9.4, 52.22], [5.98, 1.55, 51.36], [3.01, 7.69, 51.26], [4.56, 11.92, 50.75], [1.45, 5.86, 50.76], [0.01, 9.89, 50.08], [2.96, 3.86, 49.96], [1.2, 1.98, 49.35], [4.32, 8.15, 49.29], [2.99, 0.12, 48.68], [6.06, 6.26, 48.68], [1.41, 10.45, 47.86], [4.48, 4.31, 47.86], [2.95, 8.64, 47.36], [6.02, 2.5, 47.36], [4.66, 0.62, 46.7], [1.59, 6.76, 46.7], [6.02, 11.02, 46.04], [2.95, 4.88, 46.04], [4.48, 9.2, 45.54], [1.41, 3.06, 45.54], [6.06, 7.26, 44.72], [2.99, 1.12, 44.72], [1.21, 11.55, 44.07], [4.28, 5.41, 44.07], [2.99, 9.71, 43.42], [6.06, 3.57, 43.42], [1.41, 7.77, 42.6], [4.48, 1.63, 42.6], [2.95, 5.96, 42.1], [6.02, 12.1, 42.1], [4.66, 10.21, 41.44], [1.59, 4.07, 41.44], [6.02, 8.33, 40.78], [2.95, 2.19, 40.78], [4.48, 6.52, 40.27], [1.41, 0.38, 40.27], [6.06, 4.57, 39.45], [2.99, 10.71, 39.45], [1.21, 8.87, 38.8], [4.28, 2.73, 38.8], [2.99, 7.03, 38.16], [6.06, 0.89, 38.16], [1.41, 5.08, 37.33], [4.48, 11.22, 37.33], [2.95, 3.27, 36.83], [6.02, 9.41, 36.83], [4.66, 7.53, 36.17], [1.59, 1.39, 36.17], [6.02, 5.65, 35.51], [2.95, 11.78, 35.51], [4.48, 3.83, 35.01], [1.41, 9.97, 35.01], [6.06, 1.89, 34.19], [2.99, 8.03, 34.19], [1.24, 6.13, 33.58], [4.27, 0.0, 33.52], [3.07, 4.37, 32.8], [6.07, 10.43, 32.87], [1.5, 2.32, 32.1], [4.54, 8.45, 32.11], [2.92, 0.41, 31.54], [6.08, 6.6, 31.61], [4.64, 4.87, 30.67], [1.58, 10.79, 30.82], [5.7, 2.78, 30.82], [2.98, 8.84, 30.26], [4.24, 1.26, 29.68], [1.72, 6.77, 29.91], [5.68, 11.39, 29.25], [4.2, 9.43, 28.23], [6.02, 7.64, 28.37]], "largest_force_eV_per_A": 0.056}, "notes_on_the_results": {"warnings": ["CdGeAs₂'s bare levels, and so the dipole, are those of its partly filled plane, and may be far from a real surface's. So may the line-up, where the crystals hardly bond."]}, "run_times": ["structure search with the learned potential PET-MAD and D3 (160 atoms): 490 s on 16 vCPUs (AMD EPYC).", "r²SCAN+rVV10 potentials and edges of a bulk crystal in our DFT code, 2 runs (8 atoms): 5 to 8 s each on 16 vCPUs (AMD EPYC).", "HSE06 band edges of a bulk crystal in our DFT code, 2 runs (8 atoms): 7 to 21 s each on 16 vCPUs (AMD EPYC).", "r²SCAN+rVV10 relaxation of a slab in our DFT code, 3 runs (80 to 160 atoms): 79 to 785 s each on 16 vCPUs (AMD EPYC, Intel Xeon).", "r²SCAN+rVV10 single point of a slab in our DFT code, 3 runs (80 to 160 atoms): 80 to 346 s each on 16 vCPUs (AMD EPYC, Intel Xeon)."]}